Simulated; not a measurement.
{"series": "The ideal strength of hcp crystals in compression along [2 -1 -1 0]", "what_changes": "the crystal", "about": "These values are gathered from the members' own records, and the series may have further members that aren't given here. A pair of members is compared in the methods that have both. The methods disagree on it if two put it in opposite orders, each by more than any stated margin, and it's otherwise too close to tell if one is within that margin. Signs are counted likewise. A percentage is null where the mean size is within the margin. Agreement between methods doesn't show that they're right.", "quantities": [{"quantity": "the peak stress, in GPa", "methods_and_checks": ["The ideal strength is the first peak of the true stress against the engineering strain, along a path that keeps the cell's periodicity and the symmetry that the load leaves. It is an upper bound for a crystal with no defects, and real ones usually fail far below it. Each functional followed its own path in VASP 6.6.1 (a patched build). Values of this sort haven't been checked against measurements."], "members": [{"member": "hcp Co", "note": "In PBEsol the path becomes unstable at about 11.9% strain and 66.4 GPa, which is 20% of its highest stress, by a long elastic wave that runs along about (0, 0, 1) in x, y and z and moves the atoms along (1, 0, 0). Beyond that the crystal would leave this path. It may fail there, or turn into a less symmetric form that carries more, which wasn't followed. In PBEsol there is no peak. The stress hadn't clearly fallen at a strain of 30.0%, where the path was ended. Its highest was 335.3 GPa. In PBEsol the structure changes abruptly, or the stress dips, just past 25.5% strain and 245.4 GPa, so its highest stress may be another form's. r²SCAN wrongly puts hcp Co 33 meV an atom above fcc, and in it the basal planes gain about 4 meV an atom by pairing up, even with no load. Where the load's symmetry allows, its path falls into that form, so an early peak of its own is probably the functional's fault.", "r2SCAN": 371.2, "RPBE": 250.6}, {"member": "hcp Ru", "note": "In r²SCAN the path becomes unstable at about 13.0% strain and 106.1 GPa, which is 88% of its highest stress, by a soft phonon at q = (0.5, 0, 0.5). Beyond that the crystal would leave this path. It may fail there, or turn into a less symmetric form that carries more, which wasn't followed.", "r2SCAN": 120.8, "PBEsol": 127.7, "RPBE": 110.7}], "agreement": {"margin": 0.2, "all methods": {"on_each_member's_sign": {"agree": 2, "disagree": 0}, "on_each_pair's_order": {"agree": 1, "disagree": 0}}, "RPBE against r2SCAN": {"on_each_member's_sign": {"agree": 2, "disagree": 0}, "on_each_pair's_order": {"agree": 1, "disagree": 0}, "mean_difference": -65.3, "mean_absolute_difference_as_percent_of_the_mean_size": 26.6, "mean_absolute_difference_in_changes_between_members_as_percent_of_their_mean_size": 44.1}}}, {"quantity": "the strain at the peak, in per cent", "methods_and_checks": ["The ideal strength is the first peak of the true stress against the engineering strain, along a path that keeps the cell's periodicity and the symmetry that the load leaves. It is an upper bound for a crystal with no defects, and real ones usually fail far below it. Each functional followed its own path in VASP 6.6.1 (a patched build). Values of this sort haven't been checked against measurements."], "members": [{"member": "hcp Co", "note": "In PBEsol the path becomes unstable at about 11.9% strain and 66.4 GPa, which is 20% of its highest stress, by a long elastic wave that runs along about (0, 0, 1) in x, y and z and moves the atoms along (1, 0, 0). Beyond that the crystal would leave this path. It may fail there, or turn into a less symmetric form that carries more, which wasn't followed. In PBEsol there is no peak. The stress hadn't clearly fallen at a strain of 30.0%, where the path was ended. Its highest was 335.3 GPa. In PBEsol the structure changes abruptly, or the stress dips, just past 25.5% strain and 245.4 GPa, so its highest stress may be another form's. r²SCAN wrongly puts hcp Co 33 meV an atom above fcc, and in it the basal planes gain about 4 meV an atom by pairing up, even with no load. Where the load's symmetry allows, its path falls into that form, so an early peak of its own is probably the functional's fault.", "r2SCAN": 29.0, "RPBE": 26.5}, {"member": "hcp Ru", "note": "In r²SCAN the path becomes unstable at about 13.0% strain and 106.1 GPa, which is 88% of its highest stress, by a soft phonon at q = (0.5, 0, 0.5). Beyond that the crystal would leave this path. It may fail there, or turn into a less symmetric form that carries more, which wasn't followed.", "r2SCAN": 15.3, "PBEsol": 16.0, "RPBE": 15.3}], "agreement": {"margin": 2.0, "all methods": {"on_each_member's_sign": {"agree": 2, "disagree": 0}, "on_each_pair's_order": {"agree": 1, "disagree": 0}}, "RPBE against r2SCAN": {"on_each_member's_sign": {"agree": 2, "disagree": 0}, "on_each_pair's_order": {"agree": 1, "disagree": 0}, "mean_difference": -1.25, "mean_absolute_difference_as_percent_of_the_mean_size": 5.6, "mean_absolute_difference_in_changes_between_members_as_percent_of_their_mean_size": 18.2}}}]}